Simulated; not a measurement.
{"material": "P-3m1 SrMg₂As₂(0001) on Pnma Bi₂S₃(100)", "family": "junctions of semiconductors and insulators", "design": {"substrate": "Bi2S3", "film": "SrMg2As2", "fit": 1}, "method": "One abrupt interface between two stoichiometric slabs in vacuum, at 0 K, with the film strained to the substrate. Indices are on the axes of each space group's standard setting. Each crystal was relaxed beforehand in r²SCAN+rVV10 in VASP. The learned potential PET-MAD ranked its faces and endings, and with D3 chose the arrangement, and but for magnetic metals and some other magnets set the film's thinning and inner displacements and each slab's far face, which DFT holds as they are. r²SCAN+rVV10 in our DFT code (PAW, 480 eV, dipole correction) relaxed up to 6 Å on each side of the interface, and the same atoms of each slab alone, for up to three pairs of endings. The values are those of the pair with the highest work of separation less the cost of its two cuts, which is the potential's less what the bare slabs gain in DFT. Band edges are those of the unstrained bulk crystals in HSE06, plus any spin–orbit shift, lined up by the atoms' potentials in each slab's middle, and followed to the interface along any field there. The spin–orbit shifts of Bi₂S₃ are HSE06's own, on that build. They're how far the whole zone's edges move, against the mean potential, when the coupling is turned on. The spin–orbit shifts of SrMg₂As₂ are from r²SCAN in VASP.", "check_against_measurements": {"summary": "The valence offsets were compared with published measurements on 103 pairs, whatever face was measured, and the conduction offsets on 40, many of them derived from measured gaps. They were 0.91 and 0.93 eV off (root mean square). Half of the valence offsets were within 0.38 eV, but 19 missed by over 1 eV, and the worst by 3.9 eV. Sorted afterwards, those with a face that is said to be made neutral by a partly filled plane, or with a warning of a field, did no better than predicting no change, and those with a gap of over 6 eV were about 1.2 eV off. The work and the dipole are unchecked. About a fifth of the library was added after this comparison: most of its magnets, ordered alloys and semimetals, every crystal of over 24 atoms, and those with Pr, Nd or a noble gas.", "properties": {"valence offset": {"bar": "missed, with a mean error in a change of 0.92 eV, against a bar of 0.35 and 1.76 for predicting no change", "least_change_taken_as_resolved": "0.95 eV"}, "conduction offset": {"bar": "missed, with a mean error in a change of 0.70 eV, against a bar of 0.35 and 1.42 for predicting no change", "least_change_taken_as_resolved": "0.95 eV"}}}, "warnings": ["Nothing tests how far the two crystals would react in time, or whether this interface could be grown. Other faces, endings or oxygen contents can give very different values."], "caution": "Some of these results are doubtful; see the notes after them.", "substrate": {"formula": "Bi2S3", "space_group": "Pnma", "lattice_lengths_A": [11.379, 3.986, 11.102], "face": "(100)", "cells_in_the_ending": 1, "outer_planes_before_relaxing": "S, Bi at 0.6 Å, S at 1.0 Å, S at 1.9 Å", "on_the_relaxed_bare_face": "each element's outermost atom lies at a depth of 0.0 Å for S and 0.8 Å for Bi", "hse06_gap_eV": 1.47, "r2scan_rvv10_gap_without_spin_orbit_coupling_eV": 1.64, "spin_orbit_coupling_included": true, "bare_ionisation_energy_eV": 6.13, "bare_electron_affinity_eV": 4.66}, "film": {"formula": "SrMg2As2", "space_group": "P-3m1", "lattice_lengths_A": [4.402, 4.402, 7.389], "face": "(0001)", "cells_in_the_ending": 1, "outer_planes_before_relaxing": "Mg, As at 0.8 Å, Sr at 2.7 Å", "on_the_relaxed_bare_face": "each element's outermost atom lies at a depth of 0.0 Å for Mg, 0.5 Å for As and 2.5 Å for Sr", "note": "The lattice lengths are the unstrained crystal's, and the bare levels the strained film's.", "hse06_gap_eV": 1.86, "r2scan_rvv10_gap_without_spin_orbit_coupling_eV": 1.7, "spin_orbit_coupling_included": true, "bare_ionisation_energy_eV": 4.42, "bare_electron_affinity_eV": 2.56}, "fit": "5 cells of SrMg₂As₂(0001) on 2 of Bi₂S₃(100), with [1-100] along [010], in 88.5 Å² and 155 atoms; the film is strained by +4.6% and +0.9% in the plane and −1.4% along its normal", "values": {"valence_offset_eV": 1.36, "conduction_offset_eV": 1.75, "work_of_separation_J_per_m2": 0.51, "shortest_distance_across_A": 2.47, "interface_dipole_eV": -0.36, "alignment": "staggered (type II), with the lower conduction edge in Bi₂S₃ and the higher valence edge in SrMg₂As₂"}, "standard_errors": {}, "definitions": {"valence_offset_eV": "The film's valence edge less the substrate's.", "conduction_offset_eV": "The film's conduction edge less the substrate's.", "work_of_separation_J_per_m2": "The energy to part the interface into two relaxed slabs, with the film still strained.", "shortest_distance_across_A": "The shortest distance between an atom of the substrate and one of the film.", "interface_dipole_eV": "How far joining raises the film's levels against the substrate's, from where a common vacuum level puts them."}, "search": ["the learned potential PET-MAD, with D3's dispersion, relaxed 32 placings, and has a work of separation of 0.57 J/m² for this one", "Bi₂S₃ ends, before relaxing and in one cell of its face, in S, Bi at 0.6 Å, S at 1.0 Å, S at 1.9 Å", "SrMg₂As₂ ends, before relaxing and in one cell of its face, in Mg, As at 0.8 Å, Sr at 2.7 Å"], "other_endings": [], "bonding": "shortest distance across 2.47 Å (Mg–S, the film's atom first); contacts within 1.17 times their covalent radii and 0.7 Å of both atoms' shortest: Mg–S 3.4 per nm² at 2.47–2.69 Å, Mg–Bi 1.1 per nm² at 3.36 Å", "structure": {"cell_A": [[-7.972, 0.0, 0.0], [-3.986, -11.102, 0.0], [0.0, 0.0, 57.6]], "symbols": "S Bi S S Bi Bi S S Bi S S Bi S S Bi Bi S S Bi S S Bi S S Bi Bi S S Bi S S Bi S S Bi Bi S S Bi S S Bi S S Bi Bi S S Bi S S Bi S S Bi Bi S S Bi S S Bi S S Bi Bi S S Bi S S Bi S S Bi Bi S S Bi S Mg As Sr As Mg Mg As Sr As Mg Mg As Sr As Mg Mg As Sr As Mg Mg As Sr As Mg Mg As Sr As Mg Mg As Sr As Mg Mg As Sr As Mg Mg As Sr As Mg Mg As Sr As Mg Mg As Sr As Mg Mg As Sr As Mg Mg As Sr As Mg Mg As Sr As Mg Mg As Sr As Mg", "substrate_atoms": 80, "positions_from_the_learned_potential_A": [[-6.98, -8.99, 6.96], [-4.99, -10.62, 7.72], [-4.99, -6.05, 7.92], [-6.98, -1.44, 8.94], [-6.99, -7.26, 9.13], [-4.99, -3.55, 9.71], [-4.99, -9.64, 10.07], [-6.98, -4.91, 10.89], [-6.98, -0.29, 11.3], [-4.99, -2.1, 11.94], [-6.98, -7.69, 12.75], [-4.98, -5.91, 13.37], [-4.98, -10.47, 13.8], [-6.98, -4.12, 14.64], [-6.98, -9.17, 15.03], [-4.98, -1.94, 15.36], [-4.98, -6.98, 15.75], [-6.98, -0.63, 16.58], [-6.98, -5.19, 17.02], [-4.98, -3.41, 17.63], [-6.98, -8.96, 18.44], [-4.98, -10.74, 19.06], [-4.98, -6.18, 19.49], [-6.98, -1.43, 20.33], [-6.98, -7.49, 20.72], [-4.98, -3.62, 21.05], [-4.98, -9.67, 21.44], [-6.98, -4.92, 22.27], [-6.98, -0.36, 22.71], [-4.98, -2.14, 23.32], [-6.79, -7.64, 24.2], [-4.72, -5.82, 24.71], [-4.88, -10.43, 25.22], [-6.89, -3.99, 26.02], [-6.83, -9.08, 26.45], [-4.77, -1.62, 26.69], [-4.82, -6.96, 27.18], [-6.82, -0.64, 27.97], [-6.8, -5.03, 28.61], [-4.74, -3.47, 28.91], [-10.97, -8.99, 6.96], [-8.98, -10.62, 7.72], [-8.98, -6.05, 7.92], [-3.0, -1.44, 8.94], [-3.0, -7.26, 9.13], [-8.97, -3.55, 9.71], [-8.98, -9.64, 10.07], [-3.0, -4.91, 10.89], [-3.0, -0.29, 11.3], [-1.0, -2.1, 11.94], [-2.99, -7.69, 12.75], [-8.97, -5.91, 13.37], [-8.97, -10.47, 13.8], [-2.99, -4.12, 14.64], [-10.96, -9.17, 15.03], [-1.0, -1.94, 15.36], [-8.97, -6.98, 15.75], [-2.99, -0.63, 16.58], [-2.99, -5.19, 17.02], [-8.97, -3.41, 17.63], [-10.96, -8.96, 18.44], [-8.97, -10.74, 19.06], [-8.97, -6.18, 19.49], [-2.99, -1.43, 20.33], [-2.99, -7.49, 20.72], [-8.97, -3.62, 21.05], [-8.97, -9.67, 21.44], [-2.99, -4.92, 22.27], [-2.99, -0.36, 22.71], [-1.0, -2.14, 23.32], [-2.83, -7.63, 24.16], [-8.69, -5.76, 24.8], [-8.8, -10.39, 25.18], [-2.81, -4.11, 25.92], [-10.85, -9.09, 26.37], [-0.74, -1.91, 26.65], [-8.79, -7.01, 27.2], [-3.02, -0.41, 28.21], [-2.83, -5.35, 28.25], [-8.86, -3.4, 28.9], [-2.84, -2.26, 50.64], [-4.19, -0.05, 50.1], [-1.5, -0.05, 48.12], [-2.83, -2.27, 46.24], [-4.17, -0.05, 45.45], [-2.82, -2.26, 43.55], [-4.17, -0.04, 42.77], [-1.5, -0.05, 40.86], [-2.83, -2.27, 38.96], [-4.17, -0.05, 38.17], [-2.82, -2.26, 36.27], [-4.17, -0.03, 35.52], [-1.49, -0.02, 33.6], [-2.83, -2.2, 32.01], [-3.98, -0.19, 30.65], [-6.83, -4.48, 50.64], [-8.17, -2.27, 50.1], [-5.49, -2.27, 48.12], [-6.81, -4.49, 46.24], [-8.16, -2.27, 45.45], [-6.81, -4.49, 43.55], [-8.15, -2.26, 42.77], [-5.49, -2.27, 40.86], [-6.81, -4.49, 38.96], [-8.16, -2.27, 38.17], [-6.81, -4.49, 36.27], [-8.15, -2.27, 35.51], [-5.51, -2.17, 33.61], [-6.86, -4.55, 31.74], [-8.25, -2.21, 31.0], [-6.83, -8.92, 50.64], [-8.17, -6.71, 50.1], [-5.49, -6.71, 48.12], [-6.81, -8.93, 46.24], [-8.16, -6.71, 45.45], [-6.81, -8.93, 43.55], [-8.15, -6.71, 42.77], [-5.49, -6.71, 40.86], [-6.81, -8.93, 38.96], [-8.16, -6.71, 38.17], [-6.81, -8.93, 36.27], [-8.16, -6.72, 35.47], [-5.49, -6.74, 33.56], [-6.79, -8.97, 31.54], [-8.18, -6.81, 31.14], [-2.84, -6.7, 50.64], [-4.19, -4.49, 50.1], [-9.48, -4.49, 48.12], [-2.83, -6.71, 46.24], [-4.17, -4.49, 45.45], [-2.82, -6.71, 43.55], [-4.17, -4.49, 42.77], [-9.48, -4.49, 40.86], [-2.83, -6.71, 38.96], [-4.17, -4.49, 38.17], [-2.82, -6.71, 36.27], [-4.18, -4.5, 35.49], [-9.5, -4.47, 33.61], [-2.86, -6.66, 31.42], [-4.19, -4.27, 31.19], [-6.83, -0.04, 50.64], [-4.19, -8.93, 50.1], [-9.48, -8.93, 48.12], [-6.81, -0.05, 46.24], [-4.17, -8.93, 45.45], [-6.81, -0.04, 43.55], [-4.17, -8.93, 42.77], [-9.48, -8.93, 40.86], [-6.81, -0.05, 38.96], [-4.17, -8.93, 38.17], [-6.81, -0.04, 36.27], [-4.16, -8.92, 35.49], [-9.45, -9.02, 33.52], [-6.79, -0.05, 31.66], [-4.17, -8.99, 30.99]], "relaxed_positions_A": [[-6.98, -8.99, 6.96], [-4.99, -10.62, 7.72], [-4.99, -6.05, 7.92], [-6.98, -1.44, 8.94], [-6.99, -7.26, 9.13], [-4.99, -3.55, 9.71], [-4.99, -9.64, 10.07], [-6.98, -4.91, 10.89], [-6.98, -0.29, 11.3], [-4.99, -2.1, 11.94], [-6.98, -7.69, 12.75], [-4.98, -5.91, 13.37], [-4.98, -10.47, 13.8], [-6.98, -4.12, 14.64], [-6.98, -9.17, 15.03], [-4.98, -1.94, 15.36], [-4.98, -6.98, 15.75], [-6.98, -0.63, 16.58], [-6.98, -5.19, 17.02], [-4.98, -3.41, 17.63], [-6.98, -8.96, 18.44], [-4.98, -10.74, 19.06], [-4.98, -6.18, 19.49], [-6.98, -1.43, 20.33], [-6.98, -7.49, 20.72], [-4.98, -3.62, 21.05], [-4.98, -9.67, 21.44], [-6.98, -4.92, 22.27], [-6.98, -0.36, 22.71], [-4.98, -2.14, 23.32], [-6.81, -7.63, 24.18], [-4.73, -5.83, 24.77], [-4.88, -10.46, 25.18], [-6.91, -3.99, 26.03], [-6.84, -9.11, 26.4], [-4.79, -1.66, 26.72], [-4.82, -7.0, 27.2], [-6.84, -0.64, 27.96], [-6.81, -5.01, 28.64], [-4.75, -3.47, 28.94], [-10.97, -8.99, 6.96], [-8.98, -10.62, 7.72], [-8.98, -6.05, 7.92], [-3.0, -1.44, 8.94], [-3.0, -7.26, 9.13], [-8.97, -3.55, 9.71], [-8.98, -9.64, 10.07], [-3.0, -4.91, 10.89], [-3.0, -0.29, 11.3], [-1.0, -2.1, 11.94], [-2.99, -7.69, 12.75], [-8.97, -5.91, 13.37], [-8.97, -10.47, 13.8], [-2.99, -4.12, 14.64], [-10.96, -9.17, 15.03], [-1.0, -1.94, 15.36], [-8.97, -6.98, 15.75], [-2.99, -0.63, 16.58], [-2.99, -5.19, 17.02], [-8.97, -3.41, 17.63], [-10.96, -8.96, 18.44], [-8.97, -10.74, 19.06], [-8.97, -6.18, 19.49], [-2.99, -1.43, 20.33], [-2.99, -7.49, 20.72], [-8.97, -3.62, 21.05], [-8.97, -9.67, 21.44], [-2.99, -4.92, 22.27], [-2.99, -0.36, 22.71], [-1.0, -2.14, 23.32], [-2.84, -7.64, 24.14], [-8.72, -5.76, 24.83], [-8.81, -10.43, 25.14], [-2.83, -4.13, 25.94], [-10.86, -9.1, 26.33], [-0.78, -1.92, 26.69], [-8.81, -7.03, 27.19], [-3.01, -0.44, 28.2], [-2.84, -5.39, 28.32], [-8.87, -3.39, 28.94], [-2.84, -2.25, 50.68], [-4.19, -0.03, 50.14], [-1.5, -0.03, 48.16], [-2.83, -2.25, 46.28], [-4.17, -0.03, 45.49], [-2.82, -2.25, 43.59], [-4.17, -0.03, 42.81], [-1.51, -0.04, 40.9], [-2.83, -2.25, 39.0], [-4.17, -0.03, 38.21], [-2.82, -2.25, 36.31], [-4.17, -0.02, 35.55], [-1.49, -0.01, 33.63], [-2.83, -2.19, 32.01], [-3.99, -0.18, 30.69], [-6.83, -4.47, 50.68], [-8.18, -2.25, 50.14], [-5.49, -2.25, 48.16], [-6.82, -4.47, 46.28], [-8.16, -2.26, 45.49], [-6.81, -4.47, 43.59], [-8.16, -2.25, 42.81], [-5.49, -2.26, 40.9], [-6.82, -4.47, 39.0], [-8.16, -2.26, 38.21], [-6.81, -4.47, 36.31], [-8.15, -2.25, 35.54], [-5.5, -2.16, 33.64], [-6.87, -4.55, 31.74], [-8.25, -2.19, 31.03], [-6.83, -8.91, 50.68], [-8.18, -6.7, 50.14], [-5.49, -6.7, 48.16], [-6.82, -8.92, 46.28], [-8.16, -6.7, 45.49], [-6.81, -8.91, 43.59], [-8.16, -6.69, 42.81], [-5.49, -6.7, 40.9], [-6.82, -8.92, 39.0], [-8.16, -6.7, 38.21], [-6.81, -8.91, 36.31], [-8.16, -6.71, 35.5], [-5.5, -6.74, 33.61], [-6.79, -8.96, 31.55], [-8.17, -6.8, 31.14], [-2.84, -6.69, 50.68], [-4.19, -4.47, 50.14], [-9.48, -4.48, 48.16], [-2.83, -6.69, 46.28], [-4.17, -4.48, 45.49], [-2.82, -6.69, 43.59], [-4.17, -4.47, 42.81], [-9.48, -4.48, 40.9], [-2.83, -6.69, 39.0], [-4.17, -4.48, 38.21], [-2.82, -6.69, 36.31], [-4.18, -4.49, 35.51], [-9.5, -4.45, 33.66], [-2.86, -6.65, 31.36], [-4.2, -4.26, 31.22], [-6.83, -0.03, 50.68], [-4.19, -8.92, 50.14], [-9.48, -8.92, 48.16], [-6.82, -0.03, 46.28], [-4.17, -8.92, 45.49], [-6.81, -0.03, 43.59], [-4.17, -8.91, 42.81], [-9.48, -8.92, 40.9], [-6.82, -0.03, 39.0], [-4.17, -8.92, 38.21], [-6.81, -0.03, 36.31], [-4.16, -8.91, 35.51], [-9.45, -9.02, 33.57], [-6.78, -0.03, 31.64], [-4.17, -8.99, 30.97]], "largest_force_eV_per_A": 0.065}, "notes_on_the_results": {"warnings": ["The comparison with measurements had no search of the whole zone, and took every spin–orbit shift from r²SCAN, so it doesn't test how the edges of Bi₂S₃ are found here."]}, "run_times": ["structure search with the learned potential PET-MAD and D3 (155 atoms): 182 s on 16 vCPUs (AMD EPYC).", "r²SCAN+rVV10 potentials and edges of a bulk crystal in our DFT code, 2 runs (5 to 20 atoms): 5 to 10 s each on 16 vCPUs (AMD EPYC, Intel Xeon).", "HSE06 band edges of a bulk crystal in our DFT code (20 atoms): 10 s on 60 vCPUs (AMD EPYC).", "HSE06 band edges of a bulk crystal in our DFT code (5 atoms): 12 s on 16 vCPUs (AMD EPYC).", "r²SCAN+rVV10 relaxation of a slab in our DFT code, 3 runs (75 to 155 atoms): 26 to 454 s each on 16 vCPUs (AMD EPYC).", "r²SCAN+rVV10 single point of a slab in our DFT code, 3 runs (75 to 155 atoms): 38 to 328 s each on 16 vCPUs (AMD EPYC).", "HSE06 band edges of Bi₂S₃, at listed points and over the zone, in our DFT code (20 atoms): 26 s on 16 vCPUs (AMD EPYC).", "HSE06 band edges of Bi₂S₃ over the zone, without and with spin–orbit coupling, each started from r²SCAN, in our DFT code (20 atoms): 191 s on 16 vCPUs (Intel Xeon).", "HSE06 band edges of SrMg₂As₂, at listed points and over the zone, in our DFT code (5 atoms): 10 s on 16 vCPUs (AMD EPYC)."]}